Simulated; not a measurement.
{"formula": "Ti6RuSi2", "space_group": "P-62m", "property": "Bader charges", "method": {"name": "r²SCAN, with Bader's analysis of the density", "program": "our DFT code", "known_error": "In our tests on over 100 crystals, our DFT code's and VASP's mean charges of an element differed by 0.01 e in the median, and by about 0.3 e at most, in perchlorates, where our DFT code's match a calculation with all the electrons."}, "notes": ["A Bader charge is not an oxidation state: in a salt it's usually smaller, and in an alloy it also counts how the atoms share the space.", "Our own script averages the atoms' charges, and gives any maximum of the density on a bond between two like atoms of a non-metal or metalloid to those atoms.", "Electrons between the atoms, as in an electride, count as an atom's unless the density has a maximum there."], "caution": "The crystal's structure or ground state is in some doubt; see the notes after the results.", "values": {"mean_charges_e": {"Ti": 1.04, "Ru": -2.36, "Si": -1.94}, "mean_basin_volumes_Å3": {"Ti": 11.8, "Ru": 24.2, "Si": 23.0}}, "structure": {"cell": {"a": 7.25, "c": 3.097}, "sites": [["Ti", "3f", 0.4054, 0, 0], ["Ti", "3g", 0.7321, 0, 0.5], ["Ru", "1a", 0, 0, 0], ["Si", "2d", "1/3", "2/3", 0.5]], "relaxed_in": "r²SCAN", "starting_structure": "a guess, made by putting other elements into a structure that a learned potential had relaxed, and scaling its cell"}, "ground_state": {"method": "r²SCAN", "program": "our DFT code", "energy_above_hull_meV_per_atom": 109, "magnetic_order": "antiferromagnetic", "kind_of_order_is_decided_in_this_method": false}, "notes_on_the_results": {"notes": ["The remaining notes are on the crystal's structure and ground state.", "The magnetic order is undecided, since the lowest states are too close to rank with confidence. DFT often gives a metal weak moments that the real one lacks, so this one's may not be real."]}, "run_times": {"this_property": ["Our DFT code, r²SCAN single point with Bader charges (18 atoms, 392 k-points, spin-polarised): 2.0 min on 16 vCPUs (AMD EPYC)."]}}